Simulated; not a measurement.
{"formula": "HfV2Mn3", "space_group": "P4/mmm", "property": "magnetic ground state among collinear orders", "method": {"name": "r²SCAN", "program": "dft", "known_error": "On metals of V to Ni other than oxides and halides in our tests, it told rightly whether a magnet has a net moment or is an antiferromagnet in 82 of 96, made strong magnets' net moments 14% too large on average, and gave moments to 13 of 22 that have no magnetic order. Its competing phases and elements may have used any of our builds. Put on one zero, their energies agreed within 0.13 meV per atom in nine of ten, but about one magnetic run in fifty ended in another state."}, "notes": ["The moments are spins alone, and a site's is that within a sphere whose radius is about 0.4 of its atom's shortest bond.", "A label such as Mn1 counts that element's sites, in the structure's order.", "The values with spin–orbit coupling rest on a further run, with no atom moved and the spins started along c. All the others leave it out.", "The polarisation is averaged over about 0.1 eV.", "Moments that are too large can reverse the polarisation's sign, as they do in iron.", "In our tests r²SCAN made most magnetic metals' net moments too large, a few by over half. A weak moment can be several times too large, and even a large one may not be real.", "r²SCAN's large moments on V or Mn made several metals' volumes over 5% too large in our tests."], "caution": "Some of these results are doubtful; see the notes after them.", "structure": {"cell": {"a": 3.042, "c": 9.726}, "sites": [["Hf", "1a", 0, 0, 0], ["V", "2g", 0, 0, 0.3439], ["Mn", "1d", 0.5, 0.5, 0.5], ["Mn", "2h", 0.5, 0.5, 0.2006]], "relaxed_in": "r²SCAN", "starting_structure": "a guess, made by putting other elements into a known structure and scaling its cell"}, "values": {"magnetic_order": "ferrimagnetic", "kind_of_order_is_decided_in_this_method": true, "net_moment_μB_per_formula_unit": 3.24, "magnetisation_T": 0.42, "site_moments_μB": {"Hf": -0.56, "V": -2.08, "Mn1": 3.04, "Mn2": 3.09}, "spin_polarisation_at_fermi_level_percent": 18, "with_spin_orbit": {"sizes_of_spin_moments_μB": {"Hf": 0.57, "V": 2.08, "Mn": 3.08}, "net_spin_moment_μB_per_formula_unit": 3.25}, "without_it_on_the_same_k_points": {"sizes_of_spin_moments_μB": {"Hf": 0.58, "V": 2.08, "Mn": 3.08}, "net_spin_moment_μB_per_formula_unit": 3.25}, "list_of_orders": [{"order": "the ground state's order (spins opposed in all of the Mn2–V pairs at 2.56 Å, none of the Mn1–Mn1 pairs at 3.04 Å and none of the Mn2–Mn2 pairs at 3.90 Å)", "energy_meV_per_magnetic_atom": 0}, {"order": "spins opposed in all of the Mn2–V pairs at 2.56 Å, none of the Mn1–Mn1 pairs at 3.04 Å and all of the Mn2–Mn2 pairs at 3.90 Å", "energy_meV_per_magnetic_atom": 33}, {"order": "spins opposed in half of the Mn2–V pairs at 2.56 Å, none of the Mn1–Mn1 pairs at 3.04 Å and all of the Mn2–Mn2 pairs at 3.90 Å (0.2 to 2.1 μB on V)", "energy_meV_per_magnetic_atom": 204}]}, "ground_state": {"method": "r²SCAN", "program": "dft", "energy_above_hull_meV_per_atom": 46}, "notes_on_the_results": {"notes": ["By their coarse meshes of k-points, the list's energies can be several meV off.", "Spins are opposed in all of the Mn2–V pairs at 2.56 Å and in all of the Mn1–V pairs at 2.63 Å.", "This is the lowest state found from 35 collinear starts. The list's distances and energies, per V or Mn atom, are from rougher runs with fewer k-points, on the structure relaxed from parallel spins. Some spins of a parallel start turned over by themselves, so there is no relaxed parallel state to compare with. The list leaves out further states, from +317 up."]}}